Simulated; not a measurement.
{"property": "how strain changes a point defect's energies", "host": "zinc-blende ZnTe", "formula": "ZnTe", "defect": "Cl on a site of Te", "symbol": "Cl_Te", "method": "Plane-wave PAW DFT, in a supercell of 256 sites with one k-point away from Γ, Gaussian smearing of 0.01 eV and no symmetry, at 0 K and without vibrations, dispersion or spin–orbit coupling. Each charge starts from its own lowest site, structure and spin, which a search of many sites, rebonded shapes and random moves had found in r²SCAN and HSE06, without strain and with an older build. HSE06 relaxed the atoms to 0.005 eV/Å without strain, and to 0.01 at each strain of the series. DD-r²SCAN and r²SCAN each moved the atoms again, without strain. Each method has its own lattice and elastic constants, and its cutoff's middle is 390 eV in HSE06, 450 eV in DD-r²SCAN and 450 eV in r²SCAN. DD-r²SCAN is a dielectric-dependent global hybrid on r²SCAN, whose 12.7% of exact exchange is the inverse of r²SCAN's optical permittivity. G₀W₀ gives only the slope of the host's gap, on r²SCAN's orbitals and lattice and among 6×6×6 k-points. Each relaxed cell was searched for lower electronic states. A strained one starts from the unstrained structure and magnetic order, so another form may come lower under strain. Dipoles come from the stress less the perfect supercell's, averaged over the defect's own symmetry. Charged formation energies have Kumagai and Oba's correction, with r²SCAN's static permittivity and its slope in the strain. Their dipoles take the band edge's own slope, in place of the program's estimated offset.", "known_error": "Against measurements, and as a share of their mean size, HSE06 missed the volumes of 12 dopants in Si, Ge, GaAs and diamond by 20% on average, the pressure shifts of 16 levels in Si, Ge, GaAs and InP by 19%, and the traceless dipoles of 6 defects in Si and diamond by 26%, with every clear sign right. Most of those levels' shifts are largely the band's own. No other host was checked, and so no oxide or nitride.", "definitions": "Strain and stress are positive in tension. The conventional cell's a lies along x and its b in the plane of x and y, and tensors are listed as xx, yy, zz, yz, xz and xy. The elastic dipole is minus the formation energy's slope in the strain, with the atoms' chemical potentials fixed. The relaxation volume is that energy's slope in the pressure, where 1 Å³ is 6.24 meV/GPa. It's the crystal's change of volume at a fixed number of sites. An atom's listed neighbours are only its nearest, and may leave out bonds that are over about a tenth longer. A charged defect's values depend on where its electrons go, and have the Fermi level tied to the valence band's top unless they name the conduction band. Where a strain splits either edge, dipoles and slopes take its mean, while the series takes the highest valence state and the lowest conduction one. Under biaxial strain the crystal is a film on the named plane with a free face, and under uniaxial stress a bar along the named direction with free sides, both by linear elasticity. Slopes are for the printed orientation under each equivalent plane or direction. The series takes at each sign the one that lowers the energy most, as if the defect could turn.", "notes": ["By the search it can also take the charge -1, at which it wasn't strained."], "host_crystal": {"space_group": "F-43m", "a_b_c_Å": {"HSE06": [6.146, 6.146, 6.146], "DD-r²SCAN": [6.111, 6.111, 6.111], "r²SCAN": [6.114, 6.114, 6.114]}, "volume_per_atom_Å3": {"HSE06": 29.02, "DD-r²SCAN": 28.53, "r²SCAN": 28.57}, "bulk_modulus_GPa": {"HSE06": 48, "DD-r²SCAN": 51, "r²SCAN": 50}, "elastic_constants_in_HSE06_GPa": {"C11": 69, "C12": 37, "C44": 32}, "band_gap_eV": {"HSE06": 2.16, "DD-r²SCAN": 2.5, "r²SCAN": 1.8}, "gap_under_pressure_meV_per_GPa": {"HSE06": 109.3, "DD-r²SCAN": 105.4, "r²SCAN": 101.0, "G₀W₀": 112.7}, "dipole_to_add_per_unit_charge_for_the_conduction_band_in_HSE06_eV": [5.2, 5.2, 5.2, 0.0, 0.0, 0.0]}, "states": [{"charge": 1, "net_spin_μB": 0, "structure_in_HSE06": {"point_group_within_0.04_Å": "3m", "in_words": "One Cl has 3 Zn at 2.61 to 2.63 Å, and lies 0.29 Å from a site of Te, which in the perfect crystal has 4 neighbours at a mean 2.66 Å. The host's other largest moves are Zn by 0.50 Å.", "nearest_atoms_Å": ["Cl 0.00 0.00 0.00", "Zn -1.68 -1.42 1.42", "Zn 1.41 1.68 1.41", "Zn 1.42 -1.42 -1.69", "Zn -2.00 1.99 -2.00"]}, "Bader_charges_and_volumes_in_HSE06": "Cl -0.70 e and 33.6 Å³; the perfect host's Te -0.64 e and 41.0 Å³; the perfect host's Zn +0.64 e and 17.0 Å³", "elastic_dipole_eV": {"HSE06": [1.0, 1.0, 1.0, -1.0, 1.0, -1.0], "DD-r²SCAN": [0.6, 0.6, 0.6, -0.9, 0.9, -0.9], "r²SCAN": [0.6, 0.6, 0.6, -0.9, 0.9, -0.9]}, "relaxation_volume_Å3": {"HSE06": 3.5, "DD-r²SCAN": 2.0, "r²SCAN": 2.0}, "relaxation_volume_with_the_Fermi_level_at_the_conduction_band_Å3": {"HSE06": 21.0, "DD-r²SCAN": 18.8, "r²SCAN": 18.1}, "slopes_of_the_formation_energy": {"meV_per_%_of_biaxial_strain": {"(0 0 1), (0 1 0), (1 0 0)": {"HSE06": -10, "DD-r²SCAN": -6, "r²SCAN": -6}}, "meV_per_%_of_strain_under_uniaxial_stress": {"[1 1 0], [1 0 -1], [0 1 1]": {"HSE06": 6, "DD-r²SCAN": 6, "r²SCAN": 6}, "[1 -1 0], [0 1 -1], [1 0 1]": {"HSE06": -15, "DD-r²SCAN": -12, "r²SCAN": -12}}}}], "agreement_of_the_methods": "Each of the defect's volumes and slopes has 3 methods. Of the 4 that aren't close to zero, they agree on every sign, and their range is a median 33% of the largest size.", "series_in_HSE06": {"hydrostatic_pressure": {"volume_change_%": [-1.5, 0.0, 1.5], "pressure_GPa": [0.74, 0.0, -0.69], "band_gap_eV": [2.234, 2.156, 2.078], "charge_+1": {"change_in_formation_energy_meV": [14, 0, -18], "the_same_at_the_conduction_band_meV": [92, 0, -96], "mean_distance_from_Cl_to_its_3_nearest_Zn_Å": [2.606, 2.618, 2.636]}}, "biaxial_strain_on_(0 0 1)_unless_another_is_named": {"strain_%": [-2.0, -1.0, 0.0, 1.0, 2.0], "stress_GPa": [-1.41, -0.68, 0.0, 0.64, 1.24], "volume_change_per_unit_strain": 0.93, "band_gap_eV": [2.187, 2.174, 2.156, 2.055, 1.957], "rise_of_the_valence_top_beyond_its_mean_slope_meV": [60, 29, 0, 51, 98], "what_spin–orbit_coupling_would_add_to_that_rise_meV": [3, 2, 0, -24, -44], "charge_+1": {"change_in_formation_energy_meV": [64, 34, 0, 37, 62], "the_same_at_the_conduction_band_meV": [95, 53, 0, -63, -136], "mean_distance_from_Cl_to_its_3_nearest_Zn_Å": [2.605, 2.611, 2.618, 2.628, 2.643]}}, "uniaxial_stress_along_[1 1 0]_unless_another_is_named": {"strain_%": [-1.0, 0.0, 1.0], "stress_GPa": [-0.66, 0.0, 0.64], "volume_change_per_unit_strain": 0.46, "band_gap_eV": [2.129, 2.156, 2.106], "rise_of_the_valence_top_beyond_its_mean_slope_meV": [48, 0, 25], "what_spin–orbit_coupling_would_add_to_that_rise_meV": [-22, 0, -2], "charge_+1": {"direction": ["[1 1 0]", null, "[1 -1 0]"], "change_in_formation_energy_meV": [41, 0, 7], "the_same_at_the_conduction_band_meV": [14, 0, -43], "mean_distance_from_Cl_to_its_3_nearest_Zn_Å": [2.609, 2.618, 2.618]}}}, "run_times": ["HSE06 relaxation and search for lower states of the perfect supercell, in the DFT code (256 atoms): 110 s on one H100.", "HSE06 relaxation and search for lower states, in the DFT code (256 atoms): 134 s on one H100.", "HSE06 relaxations and searches for lower states under strain of the perfect supercell, in the DFT code, 4 runs (256 atoms): 214 to 430 s each on one H100.", "HSE06 relaxations and searches for lower states under strain, in the DFT code (256 atoms): 895 s on one H100.", "DD-r²SCAN relaxation and search for lower states of the perfect supercell, in the DFT code (256 atoms): 155 s on one H100.", "DD-r²SCAN relaxation and search for lower states, in the DFT code (256 atoms): 161 s on one H100.", "r²SCAN relaxation and search for lower states of the perfect supercell, in the DFT code (256 atoms): 494 s on 32 vCPUs (AMD EPYC).", "r²SCAN relaxation and search for lower states, in the DFT code (256 atoms): 751 s on 32 vCPUs (AMD EPYC 9755)."]}